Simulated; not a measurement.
{"film": "amorphous In–Mg oxide (In:Mg = 5:1)", "defect": "an oxygen vacancy", "series": "Oxygen vacancies in amorphous In–Mg oxide (In:Mg = 5:1), from site to site", "method": "Plane-wave PAW DFT in our DFT code, at the one k-point (¼, ¼, ¼) and at the film's own fixed lattice. r²SCAN found the structures, with the middle of a smooth cutoff at 330 eV in the searches and then at 540 eV. HSE06, DD-PBE0 and HISS are single points at those structures, at 510 eV. DD-PBE0 has 1/ε∞ = 0.254 of exact exchange, by the film's calculated ε∞, and HISS is a double range-separated hybrid. An even number of electrons was relaxed without spin, and then tested for a lower magnetic state in r²SCAN, but in the hybrids only at saddles with a narrow gap. \"HSE06, relaxed\" is no single point, but has each structure converged again in HSE06. At each charge DFT relaxed starting structures about the site, and for a full shell that stayed there a learned potential proposed more. The lowest form at the site was taken, which needn't be the lowest in the cell. Where hops were searched, it then settled, step by step, into any lower minimum that it reaches with its electrons kept, either over less than 0.2 eV or, if that minimum is no hop away, by a way no higher than its lowest hop. Values are for the settled form unless they say otherwise. A vacancy lies at that O site of the perfect film which is left over when all O are matched to those by the least movement, so it can move while trapped electrons stay on some of the same metals. An ionised one often settles at another site, and its main level then includes that move. Annealing, which wasn't done, would let an ionised one find lower sites and the glass close up further about it, and so raise its levels. Where no other start held two electrons, some moved metals or an O by 1 to 3 Å to make room for them, and how fast such a form arises is unknown. A hop moves an O or H by over 1.5 Å to another site, or changes what an H is bonded to. It keeps any trapped electrons at every minimum and saddle on its way, and in r²SCAN has a barrier back of at least 0.15 eV. Its barrier is r²SCAN's highest saddle over the start, with no zero-point energy or correction for images. Where it has several, those within 0.1 eV of that one were tested too, and some lower ones, as where its prefactor is large. Its rate adds the waiting time over any of them that lengthens the wait by a quarter or more in some method. An untested one may still be the slowest. A rate is along that one way, and counts no time in any minimum but the start. A hop's end may fall further. A single hop may be undone, so these aren't the activation energies of diffusion. Climbing-image nudged elastic bands (NEBs) ran towards the likeliest neighbouring minima. A saddle was sought at each hump, and any that converged was relaxed down both sides, until saddles, or NEBs with no hump, joined the two ends, or a few rounds had run. The lowest hops found are given, with each sort of end in turn. Rates are from harmonic transition-state theory with quantum modes and no thermal expansion, times Skodje and Truhlar's tunnelling factor for a parabolic barrier. A prefactor is one saddle's rate divided by exp(−barrier/kT), so it includes the zero-point energy, which the barrier leaves out. Every method's rate has r²SCAN's prefactor, in which any other mode within 15 cm⁻¹ of zero counts as 15. The modes are the whole cell's, at the lower cutoff. Structures and charges are r²SCAN's. A metal counts as bonded to O and to H within 2.65 and 2.45 Å for In and 2.65 and 2.45 Å for Mg. A bond to O is broken or made if it passes that by 0.15 Å on both sides. Coordinates are in Å from the O, the vacant site, the H or the middle of two H.", "film's_making": "The film is modelled by 6 cubic and periodic cells of 145 atoms, with no surface and no hydrogen of their own. They're fully oxidised (In at +3, Mg at +2), so no cation dopes them, and they have no carriers. A learned potential cooled each from a melt, at 30 K/ps from 1,900 to 700 K, at no pressure. Its cations began mixed at random, and cells so small can't show whether they would separate. 2 more of this film's cells were dropped for beginning to crystallise. r²SCAN relaxed the cells to zero pressure, though a cube keeps a shear stress, mostly of 1 to 2 GPa, and aged them: it put a vacancy (neutral, and +2) or a proton at each O, or a hydride beside each metal atom, relaxed, undid that and relaxed again, and kept forms that were over 0.04 eV lower with no O–O or metal–metal bond. A wider search can still find lower ones. A sputtered or ALD film isn't made so, and its structure may differ.", "known_errors": "A random sample of defects was repeated, across some tens of amorphous oxides of In or Sn with various other cations. At the same structures, 55 r²SCAN barriers differed in VASP by 0.04 eV (root mean square; 5% of their mean). Against the RPA at the same structures, 227 barriers differed by 14% of their mean in r²SCAN, 8% in HSE06, 7% in DD-PBE0 and 18% in HISS (root mean squares). On average r²SCAN's were 7% lower, and HISS's 7% higher. The following tests are of the same methods in amorphous In–Ga–Zn oxides, and not in this film. At 34 sites r²SCAN's search was repeated with twice the effort and another seed. Of their 50 lowest barriers, 37 stayed within 0.05 eV. The rest moved by a median of 24%, and three several-fold, mostly as the defect began in another form. At the full cutoff and with opposite finite differences, 12 hops' r²SCAN prefactors moved by 0.08 of a decade (root mean square; 20%), but the harmonic approximation itself wasn't tested. Converged again in cells eight times as large, in r²SCAN at the lower cutoff, 61 barriers moved by 0.10 eV (root mean square; 12% of their mean), and most where the defect rearranges the film widely. Nine more had saddles whose filled level lay over r²SCAN's conduction edge or within 0.3 eV of it, and at least four of those ionised. Even with their electrons kept at the defect, the nine fell by 25% on average (17% in HSE06 at those structures), and two by over 75%. ", "lab_check": "Nothing that this method gives for defects in this film has been checked against measurements. Against six measured amorphous oxides with Sn or Mg, HSE06's gaps were on average 31% too narrow, and HISS's and DD-PBE0's 12 and 15% off (root mean squares). What follows is of the same method in oxides of In, Ga and Zn alone. We found no measured barrier or rate that is known to be this defect's, so these values are unchecked. Models of films' anneals and transistors' drift that were built on like calculations have missed their tests against measurements.", "cell": {"atoms": "In50 Mg10 O85", "side_Å": 12.35, "film's_density_g/cm³": 6.47}, "site": "cell 6, site 86 (In3Mg), an O that was chosen at random, apart from its cell's others", "charges": [{"charge": "+2", "start": {"vacant_O_site_in_the_perfect_film": {"its_metals_(and_how_many_O_each_has)": "Mg at 1.97 Å (5 O), In at 2.09 Å (5 O), In at 2.18 Å (6 O), In at 2.26 Å (6 O)", "Bader_charge_e": -1.39, "electron's_potential_energy_over_the_mean_at_O_eV": 0.22}}, "search": "10 relaxations at neighbouring places, 23 NEBs and 20 saddles", "hops": [{"hop": "the vacancy moves", "saddles_on_the_way": 2, "at_the_highest": "a rearrangement on the way", "film's_change": {"furthest_move": "O by 2.68 Å", "move_over_0.5_Å": "11 O, 6 In and 2 Mg", "bonds_broken": "10 In–O and 4 Mg–O", "bonds_made": "10 In–O and 3 Mg–O"}, "saddle": {"its_unstable_mode_moves_most": "O", "moving_O's_metals": "In at 2.08 Å (5 O), In at 2.11 Å (5 O), In at 2.18 Å (5 O)", "atoms_within_3.5_Å_of_the_moving_O_xyz": "O 0.00 0.00 0.00; In -0.77 1.81 -0.67; In 0.58 -1.06 -1.74; In 0.18 -1.52 1.55; O 1.52 -2.20 -0.14; O 0.45 2.54 1.07; In 2.08 1.39 1.47; O -0.45 1.06 -2.66; O 0.60 -0.04 2.92; In -2.41 -1.87 -0.17; O -1.95 -1.58 1.83; O -1.26 -1.95 -2.08; O -2.38 1.28 1.90; In -0.66 1.84 2.85", "imaginary_wavenumber_cm⁻¹": 106}, "end": {"metals_about_the_emptied_site": "In4"}, "end_over_the_start_eV": {"r²SCAN": -1.6, "HSE06": -1.71, "DD-PBE0": -1.72, "HISS": -1.96, "HSE06, relaxed": -1.66}, "barrier_eV": {"r²SCAN": 0.37, "HSE06": 0.3, "DD-PBE0": 0.3, "HISS": 0.17, "HSE06, relaxed": 0.3}, "barrier's_range_across_methods": {"eV": 0.2, "percent_of_their_mean": 70}, "repeats": [{"method": "Exact exchange with RPA correlation in our DFT code, on r²SCAN's orbitals, with a screening cutoff of 200 eV and at the same k-point and structures. The program warns of so coarse a mesh, but in one InGaZnO₄ cell a 2×2×2 one moved a level and two barriers by under 0.01 eV (about 1% of a barrier).", "barrier_eV": 0.3}], "zero-point_change_eV": 0.03, "rates": {"100 °C": {"prefactor_THz": 0.34, "log10_of_the_rate_per_second": {"r²SCAN": 6.5, "HSE06": 7.5, "DD-PBE0": 7.5, "HISS": 9.3, "HSE06, relaxed": 7.5}, "range_in_decades": 2.7}, "250 °C": {"prefactor_THz": 0.39, "log10_of_the_rate_per_second": {"r²SCAN": 8.0, "HSE06": 8.7, "DD-PBE0": 8.7, "HISS": 10.0, "HSE06, relaxed": 8.7}, "range_in_decades": 1.9}, "400 °C": {"prefactor_THz": 0.41, "log10_of_the_rate_per_second": {"r²SCAN": 8.8, "HSE06": 9.4, "DD-PBE0": 9.4, "HISS": 10.4, "HSE06, relaxed": 9.4}, "range_in_decades": 1.5}}}, {"hop": "the vacancy moves", "saddles_on_the_way": 2, "film's_change": {"furthest_move": "O by 1.87 Å", "move_over_0.5_Å": "4 O and 3 In", "bonds_broken": "6 In–O and 1 Mg–O", "bonds_made": "4 In–O and 1 Mg–O"}, "saddle": {"its_unstable_mode_moves_most": "O", "moving_O's_metals": "Mg at 1.95 Å (5 O), Mg at 2.00 Å (5 O), In at 2.29 Å (5 O)", "atoms_within_3.5_Å_of_the_moving_O_xyz": "O 0.00 0.00 0.00; Mg 1.14 1.43 0.68; Mg -1.49 0.32 -1.29; In 1.63 -1.36 -0.85; O 1.83 -1.52 1.26; O -1.44 -1.75 -1.62; In -1.16 0.50 2.55; O -1.25 2.45 -1.17; O 1.75 1.74 -1.69; O 0.67 1.31 2.62; In 0.15 -2.86 1.65; O 0.94 -1.52 -2.84; O -0.98 -1.55 2.86; In 0.91 0.58 -3.30", "imaginary_wavenumber_cm⁻¹": 96}, "end": {"metals_about_the_emptied_site": "In2Mg2"}, "end_over_the_start_eV": {"r²SCAN": -0.27, "HSE06": -0.34, "DD-PBE0": -0.34, "HISS": -0.43, "HSE06, relaxed": -0.32}, "barrier_eV": {"r²SCAN": 0.48, "HSE06": 0.46, "DD-PBE0": 0.47, "HISS": 0.46, "HSE06, relaxed": 0.47}, "barrier's_range_across_methods": {"eV": 0.02, "percent_of_their_mean": 4}, "zero-point_change_eV": -0.01, "rates": {"100 °C": {"prefactor_THz": 2.0, "log10_of_the_rate_per_second": {"r²SCAN": 5.8, "HSE06": 6.0, "DD-PBE0": 6.0, "HISS": 6.1, "HSE06, relaxed": 5.9}, "range_in_decades": 0.2}, "250 °C": {"prefactor_THz": 1.9, "log10_of_the_rate_per_second": {"r²SCAN": 7.7, "HSE06": 7.8, "DD-PBE0": 7.8, "HISS": 7.8, "HSE06, relaxed": 7.7}, "range_in_decades": 0.2}, "400 °C": {"prefactor_THz": 1.9, "log10_of_the_rate_per_second": {"r²SCAN": 8.7, "HSE06": 8.8, "DD-PBE0": 8.8, "HISS": 8.8, "HSE06, relaxed": 8.8}, "range_in_decades": 0.1}}}, {"hop": "the vacancy moves", "saddles_on_the_way": 3, "at_the_highest": "a rearrangement on the way", "film's_change": {"furthest_move": "O by 3.50 Å", "move_over_0.5_Å": "9 O, 6 In and 2 Mg", "bonds_broken": "9 In–O and 2 Mg–O", "bonds_made": "6 In–O and 3 Mg–O"}, "saddle": {"its_unstable_mode_moves_most": "O", "moving_O's_metals": "In at 2.13 Å (5 O), In at 2.15 Å (5 O), In at 2.20 Å (5 O)", "atoms_within_3.5_Å_of_the_moving_O_xyz": "O 0.00 0.00 0.00; In -1.14 0.20 -1.79; In 1.99 -0.74 0.31; In -1.60 -0.31 1.48; O -2.51 0.85 -0.18; O 1.85 0.82 1.75; In 0.49 2.34 1.46; O -1.15 -2.30 1.25; O 1.96 -1.52 -1.65; O 0.35 0.71 -3.07; O -1.10 1.18 2.79; In 0.39 -3.01 -1.31", "imaginary_wavenumber_cm⁻¹": 76}, "end": {"metals_about_the_emptied_site": "In4"}, "end_over_the_start_eV": {"r²SCAN": -0.66, "HSE06": -0.8, "DD-PBE0": -0.8, "HISS": -1.01, "HSE06, relaxed": -0.79}, "barrier_eV": {"r²SCAN": 0.48, "HSE06": 0.44, "DD-PBE0": 0.43, "HISS": 0.33, "HSE06, relaxed": 0.44}, "barrier's_range_across_methods": {"eV": 0.15, "percent_of_their_mean": 34}, "zero-point_change_eV": 0.03, "other_saddles_that_slow_it": [{"over_r²SCAN's_highest_eV": {"r²SCAN": -0.05, "HSE06": 0.01, "DD-PBE0": 0.02, "HISS": 0.09}, "imaginary_wavenumber_cm⁻¹": 72, "zero-point_change_eV": 0.0, "prefactor_THz": {"100 °C": 1.1, "250 °C": 1.1, "400 °C": 1.1}}], "rates": {"100 °C": {"prefactor_THz": 0.29, "log10_of_the_rate_per_second": {"r²SCAN": 4.9, "HSE06": 5.4, "DD-PBE0": 5.4, "HISS": 6.2, "HSE06, relaxed": 5.4}, "range_in_decades": 1.3}, "250 °C": {"prefactor_THz": 0.32, "log10_of_the_rate_per_second": {"r²SCAN": 6.8, "HSE06": 7.2, "DD-PBE0": 7.2, "HISS": 7.8, "HSE06, relaxed": 7.1}, "range_in_decades": 0.9}, "400 °C": {"prefactor_THz": 0.33, "log10_of_the_rate_per_second": {"r²SCAN": 7.9, "HSE06": 8.1, "DD-PBE0": 8.1, "HISS": 8.6, "HSE06, relaxed": 8.1}, "range_in_decades": 0.8}}, "notes": ["Its rates count the other saddle given too, while the barrier and the prefactor beside them are those of r²SCAN's highest alone. A height over it is from single points at both saddles, as the search left them, with spin tested only at a narrow gap. Relaxed HSE06 takes HSE06's."]}]}, {"charge": "0", "start": {"vacant_O_site_in_the_perfect_film": {"its_metals_(and_how_many_O_each_has)": "Mg at 1.97 Å (5 O), In at 2.09 Å (5 O), In at 2.18 Å (6 O), In at 2.26 Å (6 O)", "Bader_charge_e": -1.39, "electron's_potential_energy_over_the_mean_at_O_eV": 0.22}, "trapped_electrons": {"of_the_highest_filled_level": "In with 3 O has 29% (and gains 1.03 e), Mg with 4 O has 6% (and gains 0.02 e)", "closest_of_those_metals": "In–Mg at 3.03 Å, against 3.68 in the perfect film"}}, "search": "11 relaxations at neighbouring places, 9 NEBs and 8 saddles", "ionising": "It can give electrons to the conduction band. In r²SCAN the lowest such way found has its top 0.24 eV over the start. That is only an upper bound, and has no rate, since the band lies well over its true edge at this k-point.", "hops": "None with a converged saddle and its electrons trapped all the way was found within about 3.5 eV, which doesn't show that there is none.", "notes": ["The search went on past any minimum in which its electrons stayed on the same two metals, or in the same lone pair of a Sn, Sb or Ge, and counted that as its own site."]}], "note_on_the_runs": "A run of rough relaxations has up to four, with the time of all and the steps of the longest.", "run_times": ["rough r²SCAN relaxations of a search, in our DFT code, 6 runs (144 atoms): 275 to 457 s each on 4 vCPUs (AMD EPYC, Intel Xeon).", "rough r²SCAN bands, with their saddles and descents, in our DFT code, 32 runs (144 atoms): 275 to 3,271 s each on 4 vCPUs (AMD EPYC, Intel Xeon).", "r²SCAN saddle search and single point, in our DFT code, 4 runs (144 atoms): 180 to 433 s each on 8 vCPUs (AMD EPYC, Intel Xeon).", "single points in HSE06, DD-PBE0, HISS, with the search for lower states, in our DFT code, 6 runs (144 atoms): 36 to 75 s each on one H100.", "HSE06 saddle search and single point, in our DFT code, 3 runs (144 atoms): 26 to 28 s each on one H100.", "r²SCAN relaxation and single point, in our DFT code, 3 runs (144 atoms): 129 to 211 s each on 8 vCPUs (AMD EPYC, Intel Xeon).", "HSE06 relaxation and single point, in our DFT code, 3 runs (144 atoms): 18 to 20 s each on one H100.", "the whole cell's rough r²SCAN force constants, by finite differences, in our DFT code, 6 runs (144 atoms): 128 to 169 s each on one H100.", "single point with r²SCAN, then the RPA, in our DFT code, 2 runs (144 atoms): 69 to 70 s each on one H100.", "single points in r²SCAN, HSE06, DD-PBE0, HISS, with the search for lower states, in our DFT code, 4 runs (144 atoms): 35 to 43 s each on one H100."]}